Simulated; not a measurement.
{"series": "Thermal ALD on Al₃Ta(110) with Al(CH3)2Cl and then H2", "what_changes": "the metal's precursor", "about": "These values are gathered from the members' own records, and the series may have further members that aren't given here. A pair of members is compared in the methods that have both. The methods disagree on it if two put it in opposite orders, each by more than any stated margin, and it's otherwise too close to tell if one is within that margin. Signs are counted likewise. A percentage is null where the mean size is within the margin. Agreement between methods doesn't show that they're right.", "quantities": [{"quantity": "the lowest temperature at which the film grows, limited or not, in K", "methods_and_checks": ["Our own mean-field simulations of thermal ALD on one face of the film, every 25 °C from 50 to 650 °C, with rate constants from plane-wave DFT: rev-vdW-DF2's structures and vibrations, and each functional's single points. The model has only the film's own surface and buries free carbon only where a quantity says so, so it can miss the decomposition that ends a real window. It assumes that by-products never return, so that an uphill cycle can run, that a dose of Si or B limits itself, and that just one layer of a compound film can react in a cycle, and mixes freely. It also assumes that H and a co-reactant's own species don't crowd the precursor's, though in DFT's layers they do. Many windows rest on that, so a note gives rev-vdW-DF2's value with shared crowding where it differs. Each cycle has its own list of steps, whose choice can change a carbon-bearing precursor's growth hundreds of times, and decide whether there is any. A full layer can jam, since a step's products need their whole size in it, which can give a false lack of growth. Growth can be very sensitive to those sizes: making one residue 7% smaller cut one cycle's a hundredfold, and giving fragments that differ only in H their own sizes, in place of one, moved some onsets by over 200 K, in several functionals alike. Growth counts as the film's where it's near its composition, the precursor doesn't go on depositing with its residues, and no one foreign solid stays favoured, with over one atom a nm² of its foreign elements on the face, through all the doses (in unlimited growth, the precursor's) of the last cycle, or of most of the last ones where they swing. One usually is after some dose, so a real film may be impure. Growth doesn't count as self-limited where a longer dose of the precursor, or of a co-reactant with Al or Zn, was found to raise the deposit steeply, to several layers. All four functionals put every checked deposition from a halide, a carbonyl or RuO4 too far uphill, by about half of its enthalpy's mean size, so a lack of growth, or etching, may be false even where they agree. This model missed our pass mark against published processes (70% of each outcome right, and temperatures within 50 K, better than guessing their median and 75% in order). So did an earlier version, whose cases guided its changes. It ran at its own doses, on flat faces, and is fitted to no case, but wasn't built blind to any. Growth counted, self-limited or not, at any temperature that the paper tried, unless one foreign solid stayed favoured. The figures are rev-vdW-DF2's. Its new cases are too few for a pass. Of 6 processes that grew the metal, it grew it in 3, but all of those are just old cases with one more dose. In 6 that grew an oxide or a nitride, it grew no metal, but nothing else either. For 7 precursors, its temperatures of decomposition were a mean 219 K from the published ones (42% of the absolute temperature; +162 K with its sign), or 120 K (23%; +40 K) if their carbon can become graphite, against 85 K for guessing their median. Many of the published ones are only upper bounds, and one is disputed. On the old cases, which are no test of the changes, it grew the metal in 19 of the 24 that did (RPBE in 4, and rev-vdW-DF2 in 2 if every adsorbate crowds every other), and wrongly in 3 of the 11 that didn't. It was off by 78 K (16%; +58 K) in 18 lowest reported temperatures of growth, against 47 K for guessing, and by 267 K (50%; +255 K) in 8 of decomposition, or 126 K (24%; +37 K) with graphite, against 86 K. Temperatures outside 50 to 650 °C count as those ends, and without graphite 9 of the 15 precursors didn't decompose below 650 °C. Most of the processes that grew the metal burn the ligands of Ru, Rh or Ir, and none confirms the model's growth from a chloride, or of a silicide or an aluminide. The model also missed our pass mark on published processes for Co, Cu, Ni, Pt, W and four nitrides, with no silicide or aluminide among them. They were listed beforehand, but the model was then changed after runs on closely related cycles, and a few weren't calculated. In rev-vdW-DF2 it grew the metal in 13 of 15 that did (7 if every adsorbate crowds every other, and 4 in RPBE), though two of those were only a Cu precursor's own decomposition. The count stayed at 13 until more of nitrogen's steps were added, which made it 14, but that came after these results had been seen, so the gain is no test. It grew the metal in just 2 of 12 more that had been set aside as poorer tests. It grew a conducting nitride in 2 of 10 that did, and only from 450 °C. Of 28 that gave an oxide, another nitride or nothing, it wrongly grew the conductor in 11 (4 with that crowding), and nothing in 14. With O₂ or O₃ as the only co-reactant, all 12 processes of Co, Cu, Ni and W really gave oxides, but it gave the metal in 7. It was off by a mean 122 K (23% of the absolute temperature; +89 K with its sign) in 11 lowest reported temperatures of growth, most of all on the nitrides, against 79 K for guessing their median. In 11 temperatures of decomposition, many only bounds and none on Cu or Ni, it was off by 264 K (51%; +264 K), or 135 K (26%; +84 K) with graphite, against 66 K. Those figures count as 650 °C the 2 that didn't grow below that, and the 7 that didn't decompose (1 with graphite)."], "members": [{"member": "Ta((CH3)3CN)(N(CH3)2)3", "note": "None up to 923 K in rev-vdW-DF2, r²SCAN+rVV10, optB88-vdW and RPBE. Any metal from the precursor by itself grows at this compound face's rates, though it would soon cover the face, so such growth may be false. The precursor's carbon has no sink in the model's main runs, so any that stays shuts the face, and limits the growth by assumption. A lack of deposition by the precursor alone, or a window's upper end, is therefore no sign that it's stable. In the other limit, if its carbon can also become graphite with no barrier, which may be too easy, the precursor alone first goes on depositing at 350 °C in rev-vdW-DF2."}, {"member": "Ta(CH3)3Cl2", "note": "None up to 923 K in rev-vdW-DF2, optB88-vdW and RPBE. Any metal from the precursor by itself grows at this compound face's rates, though it would soon cover the face, so such growth may be false. The precursor's carbon has no sink in the model's main runs, so any that stays shuts the face, and limits the growth by assumption. A lack of deposition by the precursor alone, or a window's upper end, is therefore no sign that it's stable. In the other limit, if its carbon can also become graphite with no barrier, which may be too easy, the precursor alone first goes on depositing at 350 °C in rev-vdW-DF2. No calculated solid limits how fast AlHCl2 can leave, so that volatility is assumed. In r²SCAN+rVV10 the equations couldn't be integrated at some temperatures up to 400 °C, which count as giving no growth. In rev-vdW-DF2 at 325 to 400 °C a dose converts or removes nearly all of the main solid in the one layer within reach, so with a deeper reach it might go on.", "r²SCAN+rVV10": 573.0}, {"member": "Ta(CH3O)5", "note": "None up to 923 K in rev-vdW-DF2, r²SCAN+rVV10, optB88-vdW and RPBE. The cycles already deposit from 898 K in rev-vdW-DF2 (solid Al2O3), 573 K in r²SCAN+rVV10 (solid Al2O3) and 898 K in optB88-vdW (solid Al2O3), and only the favouring of that solid keeps this from counting. How much of it would form wasn't calculated. The precursor's carbon has no sink in the model's main runs, so any that stays shuts the face, and limits the growth by assumption. A lack of deposition by the precursor alone, or a window's upper end, is therefore no sign that it's stable. In the other limit, if its carbon can also become graphite with no barrier, which may be too easy, the precursor alone still stops up to 650 °C in rev-vdW-DF2. Other residues, or fragments that don't reach bare C, can still shut the face, so that is no sign of stability either. Near or below the simulated amounts of Cl* and O*, DFT's layers rebuild the face or react, so their saturation is unsure, and a real face may go on reacting."}, {"member": "Ta(N(CH3)2)5", "note": "None up to 923 K in rev-vdW-DF2, r²SCAN+rVV10, optB88-vdW and RPBE. Any metal from the precursor by itself grows at this compound face's rates, though it would soon cover the face, so such growth may be false. The precursor's carbon has no sink in the model's main runs, so any that stays shuts the face, and limits the growth by assumption. A lack of deposition by the precursor alone, or a window's upper end, is therefore no sign that it's stable. In the other limit, if its carbon can also become graphite with no barrier, which may be too easy, the precursor alone still stops up to 650 °C in rev-vdW-DF2. Other residues, or fragments that don't reach bare C, can still shut the face, so that is no sign of stability either."}, {"member": "TaBr5", "note": "None up to 923 K in rev-vdW-DF2 and optB88-vdW. That rate is an upper bound, and the pressure can be several powers of ten off, so any etching, onset or end of growth there is unsure. In rev-vdW-DF2 at 300 to 400 °C a dose converts or removes nearly all of the main solid in the one layer within reach, so with a deeper reach it might go on. Near or below the simulated amounts of Br* and Cl*, DFT's layers rebuild the face or react, so their saturation is unsure, and a real face may go on reacting.", "r²SCAN+rVV10": 623.0, "RPBE": 598.0}, {"member": "TaCl5", "note": "None up to 923 K in rev-vdW-DF2 and optB88-vdW. No calculated solid limits how fast AlHCl2 can leave, so that volatility is assumed. That rate is an upper bound, and the pressure can be several powers of ten off, so any etching, onset or end of growth there is unsure. In rev-vdW-DF2 at 325 to 400 °C a dose converts or removes nearly all of the main solid in the one layer within reach, so with a deeper reach it might go on. Near or below the simulated amounts of Cl*, DFT's layers rebuild the face or react, so their saturation is unsure, and a real face may go on reacting.", "r²SCAN+rVV10": 648.0, "RPBE": 598.0}, {"member": "TaCp(CO)4", "note": "None up to 923 K in rev-vdW-DF2, r²SCAN+rVV10, optB88-vdW and RPBE. The precursor's carbon has no sink in the model's main runs, so any that stays shuts the face, and limits the growth by assumption. A lack of deposition by the precursor alone, or a window's upper end, is therefore no sign that it's stable. In the other limit, if its carbon can also become graphite with no barrier, which may be too easy, the precursor alone first goes on depositing at 550 °C in rev-vdW-DF2."}, {"member": "TaF5", "note": "None up to 923 K in rev-vdW-DF2 and optB88-vdW. AlF or AlF3 or TaF4 leaves as fast as its vapour pressure in the model allows at 375 to 450 °C in rev-vdW-DF2; 300 to 325 and 425 to 625 °C in r²SCAN+rVV10; 425 to 525 °C in optB88-vdW. That rate is an upper bound, and the pressure can be several powers of ten off, so any etching, onset or end of growth there is unsure. In rev-vdW-DF2 at 300 to 400 °C a dose converts or removes nearly all of the main solid in the one layer within reach, so with a deeper reach it might go on. Near or below the simulated amounts of Cl*, DFT's layers rebuild the face or react, so their saturation is unsure, and a real face may go on reacting.", "r²SCAN+rVV10": 598.0, "RPBE": 598.0}, {"member": "TaI5", "note": "None up to 923 K in rev-vdW-DF2 and optB88-vdW. Any metal from the precursor by itself grows at this compound face's rates, though it would soon cover the face, so such growth may be false. That rate is an upper bound, and the pressure can be several powers of ten off, so any etching, onset or end of growth there is unsure. In rev-vdW-DF2 TaI5's dose is over 10,000 times its vapour pressure at 50 °C, so it would probably just condense there. The model doesn't let it, so any growth there may be false. In rev-vdW-DF2 at 300 to 400 °C a dose converts or removes nearly all of the main solid in the one layer within reach, so with a deeper reach it might go on. Near or below the simulated amounts of Cl*, DFT's layers rebuild the face or react, so their saturation is unsure, and a real face may go on reacting.", "r²SCAN+rVV10": 623.0, "RPBE": 598.0}], "agreement": {"margin": 25.0, "RPBE against r²SCAN+rVV10": {"on_each_member's_sign": {"agree": 4, "disagree": 0}, "on_each_pair's_order": {"agree": 0, "disagree": 0, "too_close_to_tell": 6}, "mean_difference": -25.0, "mean_absolute_difference_as_percent_of_the_mean_size": 4.0, "mean_absolute_difference_in_changes_between_members_as_percent_of_their_mean_size": null}}}, {"quantity": "the lowest temperature at which the precursor by itself goes on depositing its metal, or a carbide, nitride, oxide or phosphide of it, in K", "methods_and_checks": ["Our own mean-field simulations of thermal ALD on one face of the film, every 25 °C from 50 to 650 °C, with rate constants from plane-wave DFT: rev-vdW-DF2's structures and vibrations, and each functional's single points. The model has only the film's own surface and buries free carbon only where a quantity says so, so it can miss the decomposition that ends a real window. It assumes that by-products never return, so that an uphill cycle can run, that a dose of Si or B limits itself, and that just one layer of a compound film can react in a cycle, and mixes freely. It also assumes that H and a co-reactant's own species don't crowd the precursor's, though in DFT's layers they do. Many windows rest on that, so a note gives rev-vdW-DF2's value with shared crowding where it differs. Each cycle has its own list of steps, whose choice can change a carbon-bearing precursor's growth hundreds of times, and decide whether there is any. A full layer can jam, since a step's products need their whole size in it, which can give a false lack of growth. Growth can be very sensitive to those sizes: making one residue 7% smaller cut one cycle's a hundredfold, and giving fragments that differ only in H their own sizes, in place of one, moved some onsets by over 200 K, in several functionals alike. Growth counts as the film's where it's near its composition, the precursor doesn't go on depositing with its residues, and no one foreign solid stays favoured, with over one atom a nm² of its foreign elements on the face, through all the doses (in unlimited growth, the precursor's) of the last cycle, or of most of the last ones where they swing. One usually is after some dose, so a real film may be impure. Growth doesn't count as self-limited where a longer dose of the precursor, or of a co-reactant with Al or Zn, was found to raise the deposit steeply, to several layers. All four functionals put every checked deposition from a halide, a carbonyl or RuO4 too far uphill, by about half of its enthalpy's mean size, so a lack of growth, or etching, may be false even where they agree. This model missed our pass mark against published processes (70% of each outcome right, and temperatures within 50 K, better than guessing their median and 75% in order). So did an earlier version, whose cases guided its changes. It ran at its own doses, on flat faces, and is fitted to no case, but wasn't built blind to any. Growth counted, self-limited or not, at any temperature that the paper tried, unless one foreign solid stayed favoured. The figures are rev-vdW-DF2's. Its new cases are too few for a pass. Of 6 processes that grew the metal, it grew it in 3, but all of those are just old cases with one more dose. In 6 that grew an oxide or a nitride, it grew no metal, but nothing else either. For 7 precursors, its temperatures of decomposition were a mean 219 K from the published ones (42% of the absolute temperature; +162 K with its sign), or 120 K (23%; +40 K) if their carbon can become graphite, against 85 K for guessing their median. Many of the published ones are only upper bounds, and one is disputed. On the old cases, which are no test of the changes, it grew the metal in 19 of the 24 that did (RPBE in 4, and rev-vdW-DF2 in 2 if every adsorbate crowds every other), and wrongly in 3 of the 11 that didn't. It was off by 78 K (16%; +58 K) in 18 lowest reported temperatures of growth, against 47 K for guessing, and by 267 K (50%; +255 K) in 8 of decomposition, or 126 K (24%; +37 K) with graphite, against 86 K. Temperatures outside 50 to 650 °C count as those ends, and without graphite 9 of the 15 precursors didn't decompose below 650 °C. Most of the processes that grew the metal burn the ligands of Ru, Rh or Ir, and none confirms the model's growth from a chloride, or of a silicide or an aluminide. The model also missed our pass mark on published processes for Co, Cu, Ni, Pt, W and four nitrides, with no silicide or aluminide among them. They were listed beforehand, but the model was then changed after runs on closely related cycles, and a few weren't calculated. In rev-vdW-DF2 it grew the metal in 13 of 15 that did (7 if every adsorbate crowds every other, and 4 in RPBE), though two of those were only a Cu precursor's own decomposition. The count stayed at 13 until more of nitrogen's steps were added, which made it 14, but that came after these results had been seen, so the gain is no test. It grew the metal in just 2 of 12 more that had been set aside as poorer tests. It grew a conducting nitride in 2 of 10 that did, and only from 450 °C. Of 28 that gave an oxide, another nitride or nothing, it wrongly grew the conductor in 11 (4 with that crowding), and nothing in 14. With O₂ or O₃ as the only co-reactant, all 12 processes of Co, Cu, Ni and W really gave oxides, but it gave the metal in 7. It was off by a mean 122 K (23% of the absolute temperature; +89 K with its sign) in 11 lowest reported temperatures of growth, most of all on the nitrides, against 79 K for guessing their median. In 11 temperatures of decomposition, many only bounds and none on Cu or Ni, it was off by 264 K (51%; +264 K), or 135 K (26%; +84 K) with graphite, against 66 K. Those figures count as 650 °C the 2 that didn't grow below that, and the 7 that didn't decompose (1 with graphite)."], "members": [{"member": "Ta((CH3)3CN)(N(CH3)2)3", "note": "No temperature can be given in RPBE. Any metal from the precursor by itself grows at this compound face's rates, though it would soon cover the face, so such growth may be false. The precursor's carbon has no sink in the model's main runs, so any that stays shuts the face, and limits the growth by assumption. A lack of deposition by the precursor alone, or a window's upper end, is therefore no sign that it's stable. In the other limit, if its carbon can also become graphite with no barrier, which may be too easy, the precursor alone first goes on depositing at 350 °C in rev-vdW-DF2.", "rev-vdW-DF2": 623.0, "r²SCAN+rVV10": 923.0, "optB88-vdW": 648.0}, {"member": "Ta(CH3)3Cl2", "note": "No temperature can be given in RPBE. With shared crowding, 648 K. Any metal from the precursor by itself grows at this compound face's rates, though it would soon cover the face, so such growth may be false. The precursor's carbon has no sink in the model's main runs, so any that stays shuts the face, and limits the growth by assumption. A lack of deposition by the precursor alone, or a window's upper end, is therefore no sign that it's stable. In the other limit, if its carbon can also become graphite with no barrier, which may be too easy, the precursor alone first goes on depositing at 350 °C in rev-vdW-DF2. In r²SCAN+rVV10 the equations couldn't be integrated at some temperatures up to 400 °C, which count as giving no growth.", "rev-vdW-DF2": 623.0, "r²SCAN+rVV10": 873.0, "optB88-vdW": 623.0}, {"member": "Ta(CH3O)5", "note": "No temperature can be given in rev-vdW-DF2, r²SCAN+rVV10, optB88-vdW and RPBE. The precursor's carbon has no sink in the model's main runs, so any that stays shuts the face, and limits the growth by assumption. A lack of deposition by the precursor alone, or a window's upper end, is therefore no sign that it's stable. In the other limit, if its carbon can also become graphite with no barrier, which may be too easy, the precursor alone still stops up to 650 °C in rev-vdW-DF2. Other residues, or fragments that don't reach bare C, can still shut the face, so that is no sign of stability either. Near or below the simulated amounts of O*, DFT's layers rebuild the face or react, so their saturation is unsure, and a real face may go on reacting."}, {"member": "Ta(N(CH3)2)5", "note": "No temperature can be given in rev-vdW-DF2, r²SCAN+rVV10 and RPBE. Any metal from the precursor by itself grows at this compound face's rates, though it would soon cover the face, so such growth may be false. The precursor's carbon has no sink in the model's main runs, so any that stays shuts the face, and limits the growth by assumption. A lack of deposition by the precursor alone, or a window's upper end, is therefore no sign that it's stable. In the other limit, if its carbon can also become graphite with no barrier, which may be too easy, the precursor alone still stops up to 650 °C in rev-vdW-DF2. Other residues, or fragments that don't reach bare C, can still shut the face, so that is no sign of stability either.", "optB88-vdW": 748.0}, {"member": "TaBr5", "note": "None up to 923 K in rev-vdW-DF2, r²SCAN+rVV10, optB88-vdW and RPBE. That rate is an upper bound, and the pressure can be several powers of ten off, so any etching, onset or end of growth there is unsure. Near or below the simulated amounts of Br*, DFT's layers rebuild the face or react, so their saturation is unsure, and a real face may go on reacting."}, {"member": "TaCl5", "note": "None up to 923 K in rev-vdW-DF2, r²SCAN+rVV10, optB88-vdW and RPBE. TaCl4 leaves as fast as its vapour pressure in the model allows at 150 °C in optB88-vdW. That rate is an upper bound, and the pressure can be several powers of ten off, so any etching, onset or end of growth there is unsure. Near or below the simulated amounts of Cl*, DFT's layers rebuild the face or react, so their saturation is unsure, and a real face may go on reacting."}, {"member": "TaCp(CO)4", "note": "No temperature can be given in rev-vdW-DF2, r²SCAN+rVV10, optB88-vdW and RPBE. The precursor's carbon has no sink in the model's main runs, so any that stays shuts the face, and limits the growth by assumption. A lack of deposition by the precursor alone, or a window's upper end, is therefore no sign that it's stable. In the other limit, if its carbon can also become graphite with no barrier, which may be too easy, the precursor alone first goes on depositing at 550 °C in rev-vdW-DF2."}, {"member": "TaF5", "note": "None up to 923 K in rev-vdW-DF2, r²SCAN+rVV10, optB88-vdW and RPBE. AlF or AlF3 leaves as fast as its vapour pressure in the model allows at 375 °C in rev-vdW-DF2; 425 to 450 and 500 °C in r²SCAN+rVV10; 425 °C in optB88-vdW. That rate is an upper bound, and the pressure can be several powers of ten off, so any etching, onset or end of growth there is unsure."}, {"member": "TaI5", "note": "None up to 923 K in rev-vdW-DF2, r²SCAN+rVV10 and optB88-vdW. Any metal from the precursor by itself grows at this compound face's rates, though it would soon cover the face, so such growth may be false. That rate is an upper bound, and the pressure can be several powers of ten off, so any etching, onset or end of growth there is unsure. In rev-vdW-DF2 TaI5's dose is over 10,000 times its vapour pressure at 50 °C, so it would probably just condense there. The model doesn't let it, so any growth there may be false.", "RPBE": 748.0}], "agreement": {"margin": 25.0, "all methods but RPBE": {"on_each_member's_sign": {"agree": 2, "disagree": 0}, "on_each_pair's_order": {"agree": 0, "disagree": 0, "too_close_to_tell": 1}}, "all methods": {"on_each_member's_sign": {"agree": 2, "disagree": 0}, "on_each_pair's_order": {"agree": 0, "disagree": 0, "too_close_to_tell": 1}}, "rev-vdW-DF2 against optB88-vdW": {"on_each_member's_sign": {"agree": 2, "disagree": 0}, "on_each_pair's_order": {"agree": 0, "disagree": 0, "too_close_to_tell": 1}, "mean_difference": -12.5, "mean_absolute_difference_as_percent_of_the_mean_size": 2.0, "mean_absolute_difference_in_changes_between_members_as_percent_of_their_mean_size": null}, "r²SCAN+rVV10 against optB88-vdW": {"on_each_member's_sign": {"agree": 2, "disagree": 0}, "on_each_pair's_order": {"agree": 0, "disagree": 0, "too_close_to_tell": 1}, "mean_difference": 262.0, "mean_absolute_difference_as_percent_of_the_mean_size": 41.3, "mean_absolute_difference_in_changes_between_members_as_percent_of_their_mean_size": null}}}, {"quantity": "the lowest temperature at which one dose of the precursor by itself leaves a C atom a nm² in broken ligands, in K", "methods_and_checks": ["Our own mean-field simulations of thermal ALD on one face of the film, every 25 °C from 50 to 650 °C, with rate constants from plane-wave DFT: rev-vdW-DF2's structures and vibrations, and each functional's single points. The model has only the film's own surface and buries free carbon only where a quantity says so, so it can miss the decomposition that ends a real window. It assumes that by-products never return, so that an uphill cycle can run, that a dose of Si or B limits itself, and that just one layer of a compound film can react in a cycle, and mixes freely. It also assumes that H and a co-reactant's own species don't crowd the precursor's, though in DFT's layers they do. Many windows rest on that, so a note gives rev-vdW-DF2's value with shared crowding where it differs. Each cycle has its own list of steps, whose choice can change a carbon-bearing precursor's growth hundreds of times, and decide whether there is any. A full layer can jam, since a step's products need their whole size in it, which can give a false lack of growth. Growth can be very sensitive to those sizes: making one residue 7% smaller cut one cycle's a hundredfold, and giving fragments that differ only in H their own sizes, in place of one, moved some onsets by over 200 K, in several functionals alike. Growth counts as the film's where it's near its composition, the precursor doesn't go on depositing with its residues, and no one foreign solid stays favoured, with over one atom a nm² of its foreign elements on the face, through all the doses (in unlimited growth, the precursor's) of the last cycle, or of most of the last ones where they swing. One usually is after some dose, so a real film may be impure. Growth doesn't count as self-limited where a longer dose of the precursor, or of a co-reactant with Al or Zn, was found to raise the deposit steeply, to several layers. All four functionals put every checked deposition from a halide, a carbonyl or RuO4 too far uphill, by about half of its enthalpy's mean size, so a lack of growth, or etching, may be false even where they agree. This model missed our pass mark against published processes (70% of each outcome right, and temperatures within 50 K, better than guessing their median and 75% in order). So did an earlier version, whose cases guided its changes. It ran at its own doses, on flat faces, and is fitted to no case, but wasn't built blind to any. Growth counted, self-limited or not, at any temperature that the paper tried, unless one foreign solid stayed favoured. The figures are rev-vdW-DF2's. Its new cases are too few for a pass. Of 6 processes that grew the metal, it grew it in 3, but all of those are just old cases with one more dose. In 6 that grew an oxide or a nitride, it grew no metal, but nothing else either. For 7 precursors, its temperatures of decomposition were a mean 219 K from the published ones (42% of the absolute temperature; +162 K with its sign), or 120 K (23%; +40 K) if their carbon can become graphite, against 85 K for guessing their median. Many of the published ones are only upper bounds, and one is disputed. On the old cases, which are no test of the changes, it grew the metal in 19 of the 24 that did (RPBE in 4, and rev-vdW-DF2 in 2 if every adsorbate crowds every other), and wrongly in 3 of the 11 that didn't. It was off by 78 K (16%; +58 K) in 18 lowest reported temperatures of growth, against 47 K for guessing, and by 267 K (50%; +255 K) in 8 of decomposition, or 126 K (24%; +37 K) with graphite, against 86 K. Temperatures outside 50 to 650 °C count as those ends, and without graphite 9 of the 15 precursors didn't decompose below 650 °C. Most of the processes that grew the metal burn the ligands of Ru, Rh or Ir, and none confirms the model's growth from a chloride, or of a silicide or an aluminide. The model also missed our pass mark on published processes for Co, Cu, Ni, Pt, W and four nitrides, with no silicide or aluminide among them. They were listed beforehand, but the model was then changed after runs on closely related cycles, and a few weren't calculated. In rev-vdW-DF2 it grew the metal in 13 of 15 that did (7 if every adsorbate crowds every other, and 4 in RPBE), though two of those were only a Cu precursor's own decomposition. The count stayed at 13 until more of nitrogen's steps were added, which made it 14, but that came after these results had been seen, so the gain is no test. It grew the metal in just 2 of 12 more that had been set aside as poorer tests. It grew a conducting nitride in 2 of 10 that did, and only from 450 °C. Of 28 that gave an oxide, another nitride or nothing, it wrongly grew the conductor in 11 (4 with that crowding), and nothing in 14. With O₂ or O₃ as the only co-reactant, all 12 processes of Co, Cu, Ni and W really gave oxides, but it gave the metal in 7. It was off by a mean 122 K (23% of the absolute temperature; +89 K with its sign) in 11 lowest reported temperatures of growth, most of all on the nitrides, against 79 K for guessing their median. In 11 temperatures of decomposition, many only bounds and none on Cu or Ni, it was off by 264 K (51%; +264 K), or 135 K (26%; +84 K) with graphite, against 66 K. Those figures count as 650 °C the 2 that didn't grow below that, and the 7 that didn't decompose (1 with graphite)."], "members": [{"member": "Ta((CH3)3CN)(N(CH3)2)3", "note": "None up to 923 K in RPBE. Any metal from the precursor by itself grows at this compound face's rates, though it would soon cover the face, so such growth may be false. The precursor's carbon has no sink in the model's main runs, so any that stays shuts the face, and limits the growth by assumption. A lack of deposition by the precursor alone, or a window's upper end, is therefore no sign that it's stable. In the other limit, if its carbon can also become graphite with no barrier, which may be too easy, the precursor alone first goes on depositing at 350 °C in rev-vdW-DF2.", "rev-vdW-DF2": 748.0, "optB88-vdW": 798.0}, {"member": "Ta(CH3)3Cl2", "note": "None up to 923 K in rev-vdW-DF2, r²SCAN+rVV10 and RPBE. Any metal from the precursor by itself grows at this compound face's rates, though it would soon cover the face, so such growth may be false. The precursor's carbon has no sink in the model's main runs, so any that stays shuts the face, and limits the growth by assumption. A lack of deposition by the precursor alone, or a window's upper end, is therefore no sign that it's stable. In the other limit, if its carbon can also become graphite with no barrier, which may be too easy, the precursor alone first goes on depositing at 350 °C in rev-vdW-DF2. In r²SCAN+rVV10 the equations couldn't be integrated at some temperatures up to 400 °C, which count as giving no growth."}, {"member": "Ta(CH3O)5", "note": "None up to 923 K in rev-vdW-DF2, r²SCAN+rVV10 and RPBE. The precursor's carbon has no sink in the model's main runs, so any that stays shuts the face, and limits the growth by assumption. A lack of deposition by the precursor alone, or a window's upper end, is therefore no sign that it's stable. In the other limit, if its carbon can also become graphite with no barrier, which may be too easy, the precursor alone still stops up to 650 °C in rev-vdW-DF2. Other residues, or fragments that don't reach bare C, can still shut the face, so that is no sign of stability either. Near or below the simulated amounts of O*, DFT's layers rebuild the face or react, so their saturation is unsure, and a real face may go on reacting.", "optB88-vdW": 548.0}, {"member": "Ta(N(CH3)2)5", "note": "None up to 923 K in rev-vdW-DF2 and RPBE. Any metal from the precursor by itself grows at this compound face's rates, though it would soon cover the face, so such growth may be false. The precursor's carbon has no sink in the model's main runs, so any that stays shuts the face, and limits the growth by assumption. A lack of deposition by the precursor alone, or a window's upper end, is therefore no sign that it's stable. In the other limit, if its carbon can also become graphite with no barrier, which may be too easy, the precursor alone still stops up to 650 °C in rev-vdW-DF2. Other residues, or fragments that don't reach bare C, can still shut the face, so that is no sign of stability either.", "optB88-vdW": 473.0}, {"member": "TaCp(CO)4", "note": "None up to 923 K in RPBE. The precursor's carbon has no sink in the model's main runs, so any that stays shuts the face, and limits the growth by assumption. A lack of deposition by the precursor alone, or a window's upper end, is therefore no sign that it's stable. In the other limit, if its carbon can also become graphite with no barrier, which may be too easy, the precursor alone first goes on depositing at 550 °C in rev-vdW-DF2.", "rev-vdW-DF2": 623.0, "optB88-vdW": 623.0}]}, {"quantity": "the lowest temperature at which the precursor by itself goes on depositing if its carbon can also become graphite with no barrier, in K", "methods_and_checks": ["Our own mean-field simulations of thermal ALD on one face of the film, every 25 °C from 50 to 650 °C, with rate constants from plane-wave DFT: rev-vdW-DF2's structures and vibrations, and each functional's single points. The model has only the film's own surface and buries free carbon only where a quantity says so, so it can miss the decomposition that ends a real window. It assumes that by-products never return, so that an uphill cycle can run, that a dose of Si or B limits itself, and that just one layer of a compound film can react in a cycle, and mixes freely. It also assumes that H and a co-reactant's own species don't crowd the precursor's, though in DFT's layers they do. Many windows rest on that, so a note gives rev-vdW-DF2's value with shared crowding where it differs. Each cycle has its own list of steps, whose choice can change a carbon-bearing precursor's growth hundreds of times, and decide whether there is any. A full layer can jam, since a step's products need their whole size in it, which can give a false lack of growth. Growth can be very sensitive to those sizes: making one residue 7% smaller cut one cycle's a hundredfold, and giving fragments that differ only in H their own sizes, in place of one, moved some onsets by over 200 K, in several functionals alike. Growth counts as the film's where it's near its composition, the precursor doesn't go on depositing with its residues, and no one foreign solid stays favoured, with over one atom a nm² of its foreign elements on the face, through all the doses (in unlimited growth, the precursor's) of the last cycle, or of most of the last ones where they swing. One usually is after some dose, so a real film may be impure. Growth doesn't count as self-limited where a longer dose of the precursor, or of a co-reactant with Al or Zn, was found to raise the deposit steeply, to several layers. All four functionals put every checked deposition from a halide, a carbonyl or RuO4 too far uphill, by about half of its enthalpy's mean size, so a lack of growth, or etching, may be false even where they agree. This model missed our pass mark against published processes (70% of each outcome right, and temperatures within 50 K, better than guessing their median and 75% in order). So did an earlier version, whose cases guided its changes. It ran at its own doses, on flat faces, and is fitted to no case, but wasn't built blind to any. Growth counted, self-limited or not, at any temperature that the paper tried, unless one foreign solid stayed favoured. The figures are rev-vdW-DF2's. Its new cases are too few for a pass. Of 6 processes that grew the metal, it grew it in 3, but all of those are just old cases with one more dose. In 6 that grew an oxide or a nitride, it grew no metal, but nothing else either. For 7 precursors, its temperatures of decomposition were a mean 219 K from the published ones (42% of the absolute temperature; +162 K with its sign), or 120 K (23%; +40 K) if their carbon can become graphite, against 85 K for guessing their median. Many of the published ones are only upper bounds, and one is disputed. On the old cases, which are no test of the changes, it grew the metal in 19 of the 24 that did (RPBE in 4, and rev-vdW-DF2 in 2 if every adsorbate crowds every other), and wrongly in 3 of the 11 that didn't. It was off by 78 K (16%; +58 K) in 18 lowest reported temperatures of growth, against 47 K for guessing, and by 267 K (50%; +255 K) in 8 of decomposition, or 126 K (24%; +37 K) with graphite, against 86 K. Temperatures outside 50 to 650 °C count as those ends, and without graphite 9 of the 15 precursors didn't decompose below 650 °C. Most of the processes that grew the metal burn the ligands of Ru, Rh or Ir, and none confirms the model's growth from a chloride, or of a silicide or an aluminide. The model also missed our pass mark on published processes for Co, Cu, Ni, Pt, W and four nitrides, with no silicide or aluminide among them. They were listed beforehand, but the model was then changed after runs on closely related cycles, and a few weren't calculated. In rev-vdW-DF2 it grew the metal in 13 of 15 that did (7 if every adsorbate crowds every other, and 4 in RPBE), though two of those were only a Cu precursor's own decomposition. The count stayed at 13 until more of nitrogen's steps were added, which made it 14, but that came after these results had been seen, so the gain is no test. It grew the metal in just 2 of 12 more that had been set aside as poorer tests. It grew a conducting nitride in 2 of 10 that did, and only from 450 °C. Of 28 that gave an oxide, another nitride or nothing, it wrongly grew the conductor in 11 (4 with that crowding), and nothing in 14. With O₂ or O₃ as the only co-reactant, all 12 processes of Co, Cu, Ni and W really gave oxides, but it gave the metal in 7. It was off by a mean 122 K (23% of the absolute temperature; +89 K with its sign) in 11 lowest reported temperatures of growth, most of all on the nitrides, against 79 K for guessing their median. In 11 temperatures of decomposition, many only bounds and none on Cu or Ni, it was off by 264 K (51%; +264 K), or 135 K (26%; +84 K) with graphite, against 66 K. Those figures count as 650 °C the 2 that didn't grow below that, and the 7 that didn't decompose (1 with graphite)."], "members": [{"member": "Ta((CH3)3CN)(N(CH3)2)3", "note": "No temperature can be given in RPBE. Any metal from the precursor by itself grows at this compound face's rates, though it would soon cover the face, so such growth may be false. The precursor's carbon has no sink in the model's main runs, so any that stays shuts the face, and limits the growth by assumption. A lack of deposition by the precursor alone, or a window's upper end, is therefore no sign that it's stable. In the other limit, if its carbon can also become graphite with no barrier, which may be too easy, the precursor alone first goes on depositing at 350 °C in rev-vdW-DF2.", "rev-vdW-DF2": 623.0, "r²SCAN+rVV10": 648.0, "optB88-vdW": 648.0}, {"member": "Ta(CH3)3Cl2", "note": "No temperature can be given in RPBE. Any metal from the precursor by itself grows at this compound face's rates, though it would soon cover the face, so such growth may be false. The precursor's carbon has no sink in the model's main runs, so any that stays shuts the face, and limits the growth by assumption. A lack of deposition by the precursor alone, or a window's upper end, is therefore no sign that it's stable. In the other limit, if its carbon can also become graphite with no barrier, which may be too easy, the precursor alone first goes on depositing at 350 °C in rev-vdW-DF2. In r²SCAN+rVV10 the equations couldn't be integrated at some temperatures up to 400 °C, which count as giving no growth.", "rev-vdW-DF2": 623.0, "r²SCAN+rVV10": 873.0, "optB88-vdW": 623.0}, {"member": "Ta(CH3O)5", "note": "No temperature can be given in rev-vdW-DF2, r²SCAN+rVV10, optB88-vdW and RPBE. The precursor's carbon has no sink in the model's main runs, so any that stays shuts the face, and limits the growth by assumption. A lack of deposition by the precursor alone, or a window's upper end, is therefore no sign that it's stable. In the other limit, if its carbon can also become graphite with no barrier, which may be too easy, the precursor alone still stops up to 650 °C in rev-vdW-DF2. Other residues, or fragments that don't reach bare C, can still shut the face, so that is no sign of stability either. Near or below the simulated amounts of O*, DFT's layers rebuild the face or react, so their saturation is unsure, and a real face may go on reacting."}, {"member": "Ta(N(CH3)2)5", "note": "No temperature can be given in rev-vdW-DF2, r²SCAN+rVV10 and RPBE. Any metal from the precursor by itself grows at this compound face's rates, though it would soon cover the face, so such growth may be false. The precursor's carbon has no sink in the model's main runs, so any that stays shuts the face, and limits the growth by assumption. A lack of deposition by the precursor alone, or a window's upper end, is therefore no sign that it's stable. In the other limit, if its carbon can also become graphite with no barrier, which may be too easy, the precursor alone still stops up to 650 °C in rev-vdW-DF2. Other residues, or fragments that don't reach bare C, can still shut the face, so that is no sign of stability either.", "optB88-vdW": 748.0}, {"member": "TaCp(CO)4", "note": "No temperature can be given in r²SCAN+rVV10 and RPBE. With shared crowding, 848 K. The precursor's carbon has no sink in the model's main runs, so any that stays shuts the face, and limits the growth by assumption. A lack of deposition by the precursor alone, or a window's upper end, is therefore no sign that it's stable. In the other limit, if its carbon can also become graphite with no barrier, which may be too easy, the precursor alone first goes on depositing at 550 °C in rev-vdW-DF2.", "rev-vdW-DF2": 823.0, "optB88-vdW": 798.0}], "agreement": {"margin": 25.0, "all methods": {"on_each_member's_sign": {"agree": 3, "disagree": 0}, "on_each_pair's_order": {"agree": 2, "disagree": 0, "too_close_to_tell": 1}}, "rev-vdW-DF2 against optB88-vdW": {"on_each_member's_sign": {"agree": 3, "disagree": 0}, "on_each_pair's_order": {"agree": 2, "disagree": 0, "too_close_to_tell": 1}, "mean_difference": 0.0, "mean_absolute_difference_as_percent_of_the_mean_size": 2.4, "mean_absolute_difference_in_changes_between_members_as_percent_of_their_mean_size": 28.6}, "r²SCAN+rVV10 against optB88-vdW": {"on_each_member's_sign": {"agree": 2, "disagree": 0}, "on_each_pair's_order": {"agree": 0, "disagree": 0, "too_close_to_tell": 1}, "mean_absolute_difference_as_percent_of_the_mean_size": 19.7, "mean_absolute_difference_in_changes_between_members_as_percent_of_their_mean_size": null}}}, {"quantity": "the width of the film's window of self-limited growth up to 400 °C, in K (25 for each temperature in it)", "methods_and_checks": ["Our own mean-field simulations of thermal ALD on one face of the film, every 25 °C from 50 to 650 °C, with rate constants from plane-wave DFT: rev-vdW-DF2's structures and vibrations, and each functional's single points. The model has only the film's own surface and buries free carbon only where a quantity says so, so it can miss the decomposition that ends a real window. It assumes that by-products never return, so that an uphill cycle can run, that a dose of Si or B limits itself, and that just one layer of a compound film can react in a cycle, and mixes freely. It also assumes that H and a co-reactant's own species don't crowd the precursor's, though in DFT's layers they do. Many windows rest on that, so a note gives rev-vdW-DF2's value with shared crowding where it differs. Each cycle has its own list of steps, whose choice can change a carbon-bearing precursor's growth hundreds of times, and decide whether there is any. A full layer can jam, since a step's products need their whole size in it, which can give a false lack of growth. Growth can be very sensitive to those sizes: making one residue 7% smaller cut one cycle's a hundredfold, and giving fragments that differ only in H their own sizes, in place of one, moved some onsets by over 200 K, in several functionals alike. Growth counts as the film's where it's near its composition, the precursor doesn't go on depositing with its residues, and no one foreign solid stays favoured, with over one atom a nm² of its foreign elements on the face, through all the doses (in unlimited growth, the precursor's) of the last cycle, or of most of the last ones where they swing. One usually is after some dose, so a real film may be impure. Growth doesn't count as self-limited where a longer dose of the precursor, or of a co-reactant with Al or Zn, was found to raise the deposit steeply, to several layers. All four functionals put every checked deposition from a halide, a carbonyl or RuO4 too far uphill, by about half of its enthalpy's mean size, so a lack of growth, or etching, may be false even where they agree. This model missed our pass mark against published processes (70% of each outcome right, and temperatures within 50 K, better than guessing their median and 75% in order). So did an earlier version, whose cases guided its changes. It ran at its own doses, on flat faces, and is fitted to no case, but wasn't built blind to any. Growth counted, self-limited or not, at any temperature that the paper tried, unless one foreign solid stayed favoured. The figures are rev-vdW-DF2's. Its new cases are too few for a pass. Of 6 processes that grew the metal, it grew it in 3, but all of those are just old cases with one more dose. In 6 that grew an oxide or a nitride, it grew no metal, but nothing else either. For 7 precursors, its temperatures of decomposition were a mean 219 K from the published ones (42% of the absolute temperature; +162 K with its sign), or 120 K (23%; +40 K) if their carbon can become graphite, against 85 K for guessing their median. Many of the published ones are only upper bounds, and one is disputed. On the old cases, which are no test of the changes, it grew the metal in 19 of the 24 that did (RPBE in 4, and rev-vdW-DF2 in 2 if every adsorbate crowds every other), and wrongly in 3 of the 11 that didn't. It was off by 78 K (16%; +58 K) in 18 lowest reported temperatures of growth, against 47 K for guessing, and by 267 K (50%; +255 K) in 8 of decomposition, or 126 K (24%; +37 K) with graphite, against 86 K. Temperatures outside 50 to 650 °C count as those ends, and without graphite 9 of the 15 precursors didn't decompose below 650 °C. Most of the processes that grew the metal burn the ligands of Ru, Rh or Ir, and none confirms the model's growth from a chloride, or of a silicide or an aluminide. The model also missed our pass mark on published processes for Co, Cu, Ni, Pt, W and four nitrides, with no silicide or aluminide among them. They were listed beforehand, but the model was then changed after runs on closely related cycles, and a few weren't calculated. In rev-vdW-DF2 it grew the metal in 13 of 15 that did (7 if every adsorbate crowds every other, and 4 in RPBE), though two of those were only a Cu precursor's own decomposition. The count stayed at 13 until more of nitrogen's steps were added, which made it 14, but that came after these results had been seen, so the gain is no test. It grew the metal in just 2 of 12 more that had been set aside as poorer tests. It grew a conducting nitride in 2 of 10 that did, and only from 450 °C. Of 28 that gave an oxide, another nitride or nothing, it wrongly grew the conductor in 11 (4 with that crowding), and nothing in 14. With O₂ or O₃ as the only co-reactant, all 12 processes of Co, Cu, Ni and W really gave oxides, but it gave the metal in 7. It was off by a mean 122 K (23% of the absolute temperature; +89 K with its sign) in 11 lowest reported temperatures of growth, most of all on the nitrides, against 79 K for guessing their median. In 11 temperatures of decomposition, many only bounds and none on Cu or Ni, it was off by 264 K (51%; +264 K), or 135 K (26%; +84 K) with graphite, against 66 K. Those figures count as 650 °C the 2 that didn't grow below that, and the 7 that didn't decompose (1 with graphite)."], "members": [{"member": "Ta((CH3)3CN)(N(CH3)2)3", "note": "Any metal from the precursor by itself grows at this compound face's rates, though it would soon cover the face, so such growth may be false. The precursor's carbon has no sink in the model's main runs, so any that stays shuts the face, and limits the growth by assumption. A lack of deposition by the precursor alone, or a window's upper end, is therefore no sign that it's stable. In the other limit, if its carbon can also become graphite with no barrier, which may be too easy, the precursor alone first goes on depositing at 350 °C in rev-vdW-DF2.", "rev-vdW-DF2": 0.0, "r²SCAN+rVV10": 0.0, "optB88-vdW": 0.0, "RPBE": 0.0}, {"member": "Ta(CH3)3Cl2", "note": "Any metal from the precursor by itself grows at this compound face's rates, though it would soon cover the face, so such growth may be false. The precursor's carbon has no sink in the model's main runs, so any that stays shuts the face, and limits the growth by assumption. A lack of deposition by the precursor alone, or a window's upper end, is therefore no sign that it's stable. In the other limit, if its carbon can also become graphite with no barrier, which may be too easy, the precursor alone first goes on depositing at 350 °C in rev-vdW-DF2. No calculated solid limits how fast AlHCl2 can leave, so that volatility is assumed. In r²SCAN+rVV10 the equations couldn't be integrated at some temperatures up to 400 °C, which count as giving no growth. In rev-vdW-DF2 at 325 to 400 °C a dose converts or removes nearly all of the main solid in the one layer within reach, so with a deeper reach it might go on.", "rev-vdW-DF2": 0.0, "optB88-vdW": 0.0, "RPBE": 0.0}, {"member": "Ta(CH3O)5", "note": "The precursor's carbon has no sink in the model's main runs, so any that stays shuts the face, and limits the growth by assumption. A lack of deposition by the precursor alone, or a window's upper end, is therefore no sign that it's stable. In the other limit, if its carbon can also become graphite with no barrier, which may be too easy, the precursor alone still stops up to 650 °C in rev-vdW-DF2. Other residues, or fragments that don't reach bare C, can still shut the face, so that is no sign of stability either. Near or below the simulated amounts of Cl* and O*, DFT's layers rebuild the face or react, so their saturation is unsure, and a real face may go on reacting.", "rev-vdW-DF2": 0.0, "r²SCAN+rVV10": 0.0, "optB88-vdW": 0.0, "RPBE": 0.0}, {"member": "Ta(N(CH3)2)5", "note": "Any metal from the precursor by itself grows at this compound face's rates, though it would soon cover the face, so such growth may be false. The precursor's carbon has no sink in the model's main runs, so any that stays shuts the face, and limits the growth by assumption. A lack of deposition by the precursor alone, or a window's upper end, is therefore no sign that it's stable. In the other limit, if its carbon can also become graphite with no barrier, which may be too easy, the precursor alone still stops up to 650 °C in rev-vdW-DF2. Other residues, or fragments that don't reach bare C, can still shut the face, so that is no sign of stability either.", "rev-vdW-DF2": 0.0, "r²SCAN+rVV10": 0.0, "optB88-vdW": 0.0, "RPBE": 0.0}, {"member": "TaBr5", "note": "That rate is an upper bound, and the pressure can be several powers of ten off, so any etching, onset or end of growth there is unsure. In rev-vdW-DF2 at 300 to 400 °C a dose converts or removes nearly all of the main solid in the one layer within reach, so with a deeper reach it might go on. Near or below the simulated amounts of Br* and Cl*, DFT's layers rebuild the face or react, so their saturation is unsure, and a real face may go on reacting.", "rev-vdW-DF2": 0.0, "r²SCAN+rVV10": 75.0, "optB88-vdW": 0.0, "RPBE": 0.0}, {"member": "TaCl5", "note": "No calculated solid limits how fast AlHCl2 can leave, so that volatility is assumed. That rate is an upper bound, and the pressure can be several powers of ten off, so any etching, onset or end of growth there is unsure. In rev-vdW-DF2 at 325 to 400 °C a dose converts or removes nearly all of the main solid in the one layer within reach, so with a deeper reach it might go on. Near or below the simulated amounts of Cl*, DFT's layers rebuild the face or react, so their saturation is unsure, and a real face may go on reacting.", "rev-vdW-DF2": 0.0, "r²SCAN+rVV10": 25.0, "optB88-vdW": 0.0, "RPBE": 0.0}, {"member": "TaCp(CO)4", "note": "The precursor's carbon has no sink in the model's main runs, so any that stays shuts the face, and limits the growth by assumption. A lack of deposition by the precursor alone, or a window's upper end, is therefore no sign that it's stable. In the other limit, if its carbon can also become graphite with no barrier, which may be too easy, the precursor alone first goes on depositing at 550 °C in rev-vdW-DF2.", "rev-vdW-DF2": 0.0, "r²SCAN+rVV10": 0.0, "optB88-vdW": 0.0, "RPBE": 0.0}, {"member": "TaF5", "note": "AlF or AlF3 or TaF4 leaves as fast as its vapour pressure in the model allows at 375 to 450 °C in rev-vdW-DF2; 300 to 325 and 425 to 625 °C in r²SCAN+rVV10; 425 to 525 °C in optB88-vdW. That rate is an upper bound, and the pressure can be several powers of ten off, so any etching, onset or end of growth there is unsure. In rev-vdW-DF2 at 300 to 400 °C a dose converts or removes nearly all of the main solid in the one layer within reach, so with a deeper reach it might go on. Near or below the simulated amounts of Cl*, DFT's layers rebuild the face or react, so their saturation is unsure, and a real face may go on reacting.", "rev-vdW-DF2": 0.0, "optB88-vdW": 0.0, "RPBE": 0.0}, {"member": "TaI5", "note": "Any metal from the precursor by itself grows at this compound face's rates, though it would soon cover the face, so such growth may be false. That rate is an upper bound, and the pressure can be several powers of ten off, so any etching, onset or end of growth there is unsure. In rev-vdW-DF2 TaI5's dose is over 10,000 times its vapour pressure at 50 °C, so it would probably just condense there. The model doesn't let it, so any growth there may be false. In rev-vdW-DF2 at 300 to 400 °C a dose converts or removes nearly all of the main solid in the one layer within reach, so with a deeper reach it might go on. Near or below the simulated amounts of Cl*, DFT's layers rebuild the face or react, so their saturation is unsure, and a real face may go on reacting.", "rev-vdW-DF2": 0.0, "r²SCAN+rVV10": 75.0, "optB88-vdW": 0.0, "RPBE": 0.0}]}]}